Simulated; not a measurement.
{"formula": "ScRu6Ga5", "space_group": "Immm", "property": "orbital make-up of the electronic states", "method": {"name": "r²SCAN, with Löwdin's projections of the states", "program": "our DFT code", "known_error": "In our tests on 61 crystals, our DFT code and VASP agreed within 0.05 eV on a centre and 1 point on a share nine times in ten, but another choice of orbitals often changes a share by 10 to 60% of itself, and typically moves a centre by 0.1 eV, or by 0.3 for an early metal's d and 0.7 for a metal's p."}, "notes": ["Our DFT code projects the states on free atoms' orbitals, made orthogonal by Löwdin's method, and our own script averages over energy, so counts and shares are approximate.", "A shell's centre is the mean energy of the middle 80% of its filled states, over all its element's atoms, and its marks are the means around their 10% and 90% points. Its count includes its share of the bonds, so a formally empty shell has one too.", "Energies are from the Fermi level, and states are counted down to −12 eV, or −17 for Sc 3d, Ga 4s and Ga 4p. A shell may have gaps between its marks, so its centre is a mean and needn't be a level. Weight in a distant band can pull a mark far out, and the centre too.", "Densities of states are of both spins, and are converged to about 5%, except beside narrow peaks and in dips. Those at the Fermi level are averaged over about 0.1 eV, so beside a steep edge they take in its tail.", "The rest of the states lies in shells that aren't named, such as most elements' outer s, or in no orbital, as between the atoms. Most metals' empty p shells aren't projected on, so their neighbours' counts and shares take in part of that weight.", "The d shell of Sc is wide enough to take in part of the neighbours' states, so its weight in the filled states and at the Fermi level can be too high."], "caution": "The crystal's structure or ground state is in some doubt; see the notes after the results.", "structure": {"cell": {"a": 4.301, "b": 6.064, "c": 12.837}, "sites": [["Sc", "2a", 0, 0, 0], ["Ru", "4h", 0, 0.2322, 0.5], ["Ru", "8l", 0, 0.2606, 0.1736], ["Ga", "2d", 0.5, 0, 0.5], ["Ga", "4i", 0, 0, 0.3311], ["Ga", "4j", 0.5, 0, 0.1571]], "relaxed_in": "r²SCAN", "starting_structure": "a guess, made by putting other elements into another crystal's structure, and relaxing or resizing it with learned potentials"}, "values": {"filled_shells": {"Sc 3d": {"electrons_per_atom": 1.8, "centre_eV": -2.24, "lower_mark_eV": -5.4, "upper_mark_eV": -0.7}, "Ru 4d": {"electrons_per_atom": 7.4, "centre_eV": -2.05, "lower_mark_eV": -4.6, "upper_mark_eV": -0.4}, "Ga 4s": {"electrons_per_atom": 1.0, "centre_eV": -7.25, "lower_mark_eV": -9.2, "upper_mark_eV": -4.0}, "Ga 4p": {"electrons_per_atom": 2.1, "centre_eV": -3.6, "lower_mark_eV": -7.3, "upper_mark_eV": -1.1}}, "states_at_the_fermi_level_per_eV_per_atom": 0.73, "mean_states_per_eV_per_atom_in_ranges_from_the_fermi_level": {"−1.5 to 0 eV": 1.13, "−0.3 to 0 eV": 0.97, "0 to 0.3 eV": 0.62, "0 to 1.5 eV": 0.3}, "shares_at_the_fermi_level_percent": {"Ru 4d": 85, "Ga 4p": 8, "Sc 3d": 2, "Ga 4s": 1, "the rest": 4}, "states_at_the_fermi_level_per_eV_per_atom_of_its_element": {"Sc 3d": 0.19, "Ru 4d": 1.24, "Ga 4s": 0.018, "Ga 4p": 0.14}}, "ground_state": {"method": "r²SCAN", "program": "our DFT code", "energy_above_hull_meV_per_atom": 0, "magnetic_order": "ferromagnetic", "kind_of_order_is_decided_in_this_method": false}, "notes_on_the_results": {"notes": ["Within 1.5 eV of the Fermi level the density of states, per eV and atom and averaged over about 0.1 eV, is highest (1.26) at −0.75 eV. Within 1.5 eV of the Fermi level it is lowest (0.16) at +1.25 eV.", "The remaining notes are on the crystal's structure and ground state.", "Learned potentials relaxed some other structures of this formula and put them higher, and DFT didn't calculate them, so one may still be lower.", "The magnetic order is undecided, since the lowest states are too close to rank with confidence. DFT often gives a metal weak moments that the real one lacks, so this one's may not be real.", "The ground state leaves out spin–orbit coupling, which is strong on Ru, and can change or remove the moments, and with them the order and any gap."]}, "run_times": {"this_property": ["Our DFT code, r²SCAN single point with density of states (12 atoms, 9×9×9 k-mesh, 16×16×16 k-mesh for the density of states, spin-polarised): 81 s on 16 vCPUs (AMD EPYC)."]}}